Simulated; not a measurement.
{"formula": "MgZn3(CO3)4", "space_group": "R-3", "property": "Bader charges", "method": {"name": "r²SCAN, with Bader's analysis of the density", "program": "our DFT code", "known_error": "In our tests on over 100 crystals, our DFT code's and VASP's mean charges of an element differed by 0.01 e in the median, and by about 0.3 e at most, in perchlorates, where our DFT code's match a calculation with all the electrons."}, "notes": ["Sites are numbered by element in the order of the structure's list, and are given only where an element's atoms differ by 0.05 e or more.", "A Bader charge is not an oxidation state: in a salt it's usually smaller, and in an alloy it also counts how the atoms share the space.", "Our own script averages the atoms' charges, and gives any maximum of the density on a bond between two like atoms of a non-metal or metalloid to those atoms.", "The remaining notes are on the crystal's structure and ground state.", "The gap in r²SCAN is typically 20 to 30% too narrow, by our tests."], "structure": {"cell": {"a": 4.647, "c": 29.899}, "sites": [["Mg", "3a", 0, 0, 0], ["Zn", "3b", 0, 0, 0.5], ["Zn", "6c", 0, 0, 0.2502], ["C", "6c", 0, 0, 0.125], ["C", "6c", 0, 0, 0.375], ["O", "18f", 0.0003, 0.2767, 0.875], ["O", "18f", 0.0041, 0.7256, 0.6251]], "relaxed_in": "r²SCAN", "starting_structure": "a guess, made by putting other elements into another crystal's structure, and relaxing or resizing it with learned potentials"}, "values": {"mean_charges_e": {"Mg": 1.78, "Zn": 1.45, "C": 2.38, "O": -1.31}, "charges_of_unlike_sites_e": {"O1": -1.28, "O2": -1.33}, "mean_basin_volumes_Å3": {"Mg": 4.7, "Zn": 8.7, "C": 2.8, "O": 12.0}}, "ground_state": {"method": "r²SCAN", "program": "our DFT code", "energy_above_hull_meV_per_atom": 0, "magnetic_order": "none"}, "run_times": {"this_property": ["Our DFT code, r²SCAN single point with Bader charges (20 atoms, 256 k-points): 10 s on 16 vCPUs (AMD EPYC)."]}}